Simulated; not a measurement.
{"subject": "Segregation of Ni to the Σ11 (113)[1-10] symmetric tilt boundary of Rh (fcc)", "series": ["Guests at the Σ11 (113)[1-10] symmetric tilt boundary of Rh (fcc), in which the guest changes", "Ni at the grain boundaries of Rh (fcc), in which the boundary changes", "Ni at the Σ11 (113)[1-10] symmetric tilt boundary of fcc metals, in which the host changes"], "method": "Plane-wave PAW r²SCAN, at a cutoff of 480 eV, with no spin–orbit coupling, zero-point energy or entropy. The periodic cell has 168 sites and one guest for every 0.84 nm² of the boundary, 8.9 Å from its images. Its size is fixed, and its second boundary, whose atoms are held, is 13.9 Å away. The learned potential PET-MAD proposed forms at the boundary from 19 starts. r²SCAN relaxed 4 of those forms, mostly the likeliest to be lowest. The perfect crystal, in a cell of 108 sites, was searched likewise. The starts had the guest both on sites and in holes, and an atom that it replaces goes to the perfect crystal. A guest beside a vacancy wasn't tried, and a large one may lie lower there. Relaxations ran to 0.015 eV/Å, looser than the program's default, on 5 k-points with a Gaussian smearing of 0.25 eV. Each energy is a single point on 24 k-points, at a smearing of 0.15 eV, with a search for lower electronic states, extrapolated to no smearing. In those the program solves a few k-points and interpolates to the rest, which isn't its default, and the search's trials take a coarser mesh. The other cells' meshes are about as dense. The other methods are such single points on r²SCAN's lowest structures, scaled to their own volume of Rh: PBEsol (360 eV, lengths × 0.9943) and RPBE (360 eV, lengths × 1.0142). Neighbours are an element's atoms up to 1.25 times as far as its nearest. A segregation energy is a form's energy less that of the guest's lowest form in the perfect crystal, so a negative one means that the boundary binds it. Whether the guest would dissolve or precipitate isn't tested.", "known_errors": "In our tests on 14 cases in metals, twice the area moved the lowest segregation energy by 0.04 eV on average (6% of the mean size, and at most 0.20 eV), and the change in the work of separation by 0.05 eV on average (5% of the mean size, and at most 0.39 eV). Harder searches on other potentials found a form over 0.05 eV lower, in the bulk or at the boundary, in none of 40 random cases, and on the faces in 1 of 40.", "lab_check": "This sort missed its lab check, of segregation energies in metals. Differences between guests' enthalpies in one metal were off by 0.43 eV, or 139% of their measured size. The median of three of our higher-energy boundaries stood for a polycrystal. Ours is the lowest site's energy at 0 K, while a measurement is made hot, and averages over many sites.", "clean_boundary": {"method": "r²SCAN", "crystal": "fcc", "sigma": 11, "disorientation_deg": 50.48, "energy_J_m2": 0.515, "excess_volume_A": 0.12, "work_of_separation_J_m2": 4.86, "roomiest_hole_radius_A": 2.05, "roomiest_hole_radius_in_the_bulk_A": 1.9, "repeat_in_coincidence_cells": 1, "found_by": "A search of 3,020 trials on interatomic potentials, ranked by the learned PET-MAD, varied the grains' slide, the boundary's number of atoms and its repeat, at the crystal's composition. r²SCAN relaxed the lowest candidates, and this is the lowest of those that ended soundly, or the simplest that ties with it."}, "in_the_perfect_crystal": [{"form": "in place of Rh", "r²SCAN": {"site_without_the_guest": {"neighbours": "12 Rh at a mean 2.69 Å", "Voronoi_volume_A3": 13.7}, "guest_to_neighbours_A": {"Rh": [2.67, 2.67, 2.67, 2.67, 2.67, 2.67, 2.67, 2.67, 2.67, 2.67, 2.67, 2.67]}, "guest_Voronoi_volume_A3": 13.4, "largest_move_of_the_host_A": 0.02, "guest_Bader_charge_e": 0.26, "guest_Hirshfeld_moment_muB": 0.87}, "PBEsol": {"guest_Hirshfeld_moment_muB": 0.0}, "RPBE": {"guest_Hirshfeld_moment_muB": 0.0}}], "at_the_boundary": [{"form": "in place of Rh, 1.3 Å from the plane", "such_places_per_nm2": 16.7, "r²SCAN": {"site_without_the_guest": {"neighbours": "11 Rh at a mean 2.67 Å", "Voronoi_volume_A3": 14.1}, "guest_to_neighbours_A": {"Rh": [2.49, 2.62, 2.62, 2.63, 2.63, 2.63, 2.67, 2.67, 2.71, 2.72, 2.75]}, "guest_Voronoi_volume_A3": 13.7, "largest_move_of_the_host_A": 0.06, "guest_Bader_charge_e": 0.25, "guest_Hirshfeld_moment_muB": 0.83, "segregation_energy_eV": -0.08}, "PBEsol": {"guest_Hirshfeld_moment_muB": 0.0}, "RPBE": {"guest_Hirshfeld_moment_muB": 0.0}}, {"form": "in place of Rh, 3.5 Å from the plane (the tightest site)", "such_places_per_nm2": 16.7, "r²SCAN": {"site_without_the_guest": {"neighbours": "12 Rh at a mean 2.68 Å", "Voronoi_volume_A3": 13.6}, "guest_to_neighbours_A": {"Rh": [2.62, 2.62, 2.65, 2.65, 2.66, 2.66, 2.67, 2.67, 2.67, 2.69, 2.69, 2.69]}, "guest_Voronoi_volume_A3": 13.3, "largest_move_of_the_host_A": 0.04, "guest_Bader_charge_e": 0.26, "guest_Hirshfeld_moment_muB": 0.82, "segregation_energy_eV": -0.04}}, {"form": "in place of Rh, 2.3 Å from the plane", "such_places_per_nm2": 16.7, "r²SCAN": {"site_without_the_guest": {"neighbours": "12 Rh at a mean 2.69 Å", "Voronoi_volume_A3": 13.8}, "guest_to_neighbours_A": {"Rh": [2.62, 2.62, 2.64, 2.67, 2.67, 2.67, 2.67, 2.68, 2.69, 2.69, 2.71, 2.71]}, "guest_Voronoi_volume_A3": 13.5, "largest_move_of_the_host_A": 0.04, "guest_Bader_charge_e": 0.25, "guest_Hirshfeld_moment_muB": 0.81, "segregation_energy_eV": 0.02}}, {"form": "in place of Rh, on the plane (the roomiest site)", "such_places_per_nm2": 8.35, "r²SCAN": {"site_without_the_guest": {"neighbours": "12 Rh at a mean 2.73 Å", "Voronoi_volume_A3": 14.5}, "guest_to_neighbours_A": {"Rh": [2.67, 2.67, 2.69, 2.69, 2.69, 2.69, 2.71, 2.71, 2.74, 2.74, 2.74, 2.74]}, "guest_Voronoi_volume_A3": 14.2, "largest_move_of_the_host_A": 0.03, "guest_Bader_charge_e": 0.26, "guest_Hirshfeld_moment_muB": 0.86, "segregation_energy_eV": 0.05}}], "lowest_form": {"segregation_energy_eV": {"r²SCAN": -0.08, "PBEsol": -0.1, "RPBE": -0.08}, "agreement": "The methods agree on the sign. In r²SCAN, PBEsol and RPBE the boundary binds the guest. They span 0.02 eV, or 20% of the largest."}, "cohesion": {"method": "The cell is parted at the weakest cut that was found for the clean boundary (others may be as weak) by 13 Å of vacuum, with a dipole correction, and relaxed. The change in the work of separation is the guest's energy on the faces less that in its lowest form at the boundary (Rice and Wang's measure), so a positive one strengthens it and a negative one embrittles it. This is ideal brittle parting, with no plasticity, and it matters only as far as the guest gathers there. r²SCAN relaxed 4 of the potential's forms on the faces.", "lab_check": "This sort passed its lab check, of the sign of a guest's effect on cohesion in metals. Most of those measurements are loose, and the size of the change is unchecked.", "with_the_guest_in_its_lowest_form_on_or_just_under_either_face": {"form": "in place of Rh, in the outermost plane of a face", "r²SCAN": {"site_without_the_guest": {"neighbours": "7 Rh at a mean 2.63 Å"}, "guest_to_neighbours_A": {"Rh": [2.5, 2.5, 2.54, 2.54, 2.62, 2.67, 2.67]}, "largest_move_of_the_host_A": 0.03, "guest_Bader_charge_e": 0.2, "guest_Hirshfeld_moment_muB": 0.96, "change_in_work_function_eV": -0.04, "segregation_energy_eV": -0.27}, "PBEsol": {"guest_Hirshfeld_moment_muB": 0.0}, "RPBE": {"guest_Hirshfeld_moment_muB": 0.07}, "change_in_work_of_separation_eV_per_guest": {"r²SCAN": -0.19, "PBEsol": -0.22, "RPBE": -0.16}, "at_this_coverage": {"r²SCAN": {"J_m2": -0.04, "percent_of_the_clean_work": -0.7}}, "agreement": "The methods agree on the sign. In r²SCAN, PBEsol and RPBE it lowers the work of separation of the boundary. They span 0.06 eV, or 27% of the largest."}, "with_the_guest_left_where_that_cut_finds_it": "the same form"}, "structure": {"about": "The lowest form at the boundary, relaxed in r²SCAN, in Å, from the guest outwards. The boundary is normal to z.", "cell": [[9.406, 4.457, 0.0], [0.0, 8.913, 0.0], [0.0, 0.0, 27.75]], "atoms": "Ni 0.00 0.00 0.00; Rh 0.00 0.03 2.49; Rh -1.33 -0.40 -2.22; Rh 1.33 -0.40 -2.22; Rh 0.00 -2.41 -1.04; Rh -1.33 2.02 -1.04; Rh 1.33 2.02 -1.04; Rh -2.67 0.01 0.01; Rh 2.67 0.01 0.01; Rh 1.34 -1.99 1.27; Rh -1.34 -1.99 1.27; Rh 0.00 2.43 1.28; Rh 2.69 0.02 2.54; Rh -2.69 0.02 2.54; Rh 0.00 1.63 -3.35; Rh -2.68 -2.42 -1.04; Rh 2.68 -2.42 -1.05; Rh 2.69 2.44 1.27; Rh -2.69 2.44 1.27; Rh 0.00 -2.41 3.58; Rh -1.34 2.04 3.60; Rh 1.34 2.04 3.60; Rh 0.00 -0.80 -4.51; Rh -1.34 -2.83 -3.36; Rh 1.34 -2.83 -3.36; Rh -2.68 1.63 -3.36; Rh 2.69 1.63 -3.36; Rh -4.02 -0.40 -2.22; Rh 4.03 -0.40 -2.22; Rh 0.00 4.06 -2.22; Rh -4.03 2.03 -1.04; Rh 4.03 2.03 -1.04; Rh -1.35 -4.44 0.02; Rh 1.35 4.47 0.02; Rh 4.03 -2.01 1.28; Rh -4.03 -2.01 1.28; Rh 1.34 -0.40 4.77; Rh -1.34 -0.40 4.77; Rh -2.68 -2.42 3.60; Rh 2.69 -2.42 3.60; Rh -1.35 -4.44 2.54; Rh -2.68 -0.80 -4.51; Rh 2.69 -0.80 -4.51; Rh 1.34 4.47 2.54; Rh 2.69 4.05 -2.22; Rh -4.03 2.04 3.60; Rh 4.03 2.04 3.60; Rh -1.34 1.22 -5.65; Rh 1.34 1.22 -5.65; Rh -1.34 3.65 -4.51; Rh 1.35 3.65 -4.51; Rh -4.03 -2.83 -3.36; Rh -2.68 -4.86 -2.22; Rh -4.04 -4.44 0.01; Rh 4.04 4.47 0.01; Rh 0.00 1.63 5.92; Rh -4.03 -0.40 4.78; Rh 4.03 -0.40 4.78; Rh 0.00 4.06 4.78; Rh 0.00 -3.23 -5.65; Rh -4.03 -4.44 2.54; Rh 4.03 4.47 2.54; Rh -1.34 -2.83 5.92; Rh 1.34 -2.82 5.92; Rh -2.69 1.63 5.92; Rh 2.69 1.63 5.92; Rh 2.69 4.06 4.78; Rh -1.34 -1.21 -6.80; Rh 1.34 -1.21 -6.80; Rh -2.69 -3.24 -5.66; Rh -4.03 1.22 -5.65; Rh 4.03 1.22 -5.65; Rh 4.03 3.65 -4.51; Rh 0.00 -0.80 7.06; Rh -2.69 -4.86 4.78; Rh 0.00 3.25 -6.80; Rh -2.68 -0.80 7.06; Rh 2.69 -0.80 7.06; Rh -4.03 -2.83 5.92; Rh 0.00 0.81 -7.95; Rh -4.03 -1.21 -6.80; Rh 4.03 -1.21 -6.80; Rh 2.69 3.25 -6.80; Rh -4.03 -5.26 -4.51; Rh 4.03 6.08 -3.36; Rh -1.34 3.66 7.07; Rh 1.35 3.66 7.07; Rh -1.34 1.22 8.21; Rh 1.34 1.22 8.21; Rh -2.69 0.81 -7.95; Rh 2.69 0.81 -7.95; Rh 2.69 5.68 -5.66; Rh 0.00 -3.23 8.21; Rh -1.34 -3.64 -7.95; Rh 1.35 -3.64 -7.95; Rh 4.03 3.66 7.07; Rh -2.69 -3.23 8.21; Rh 0.00 -1.61 -9.09; Rh -4.03 1.22 8.21; Rh 4.03 1.22 8.21; Rh -2.69 -5.67 -6.80; Rh 4.03 6.09 5.92; Rh -1.34 -1.21 9.36; Rh 1.34 -1.21 9.36; Rh -2.69 -1.61 -9.09; Rh 2.69 -1.61 -9.09; Rh -1.34 2.85 -9.09; Rh 1.35 2.85 -9.09; Rh -4.03 -3.64 -7.95; Rh -4.03 -5.26 7.07; Rh 0.00 3.25 9.36; Rh -4.03 -1.21 9.36; Rh 4.03 -1.21 9.36; Rh 2.69 3.25 9.36; Rh 4.03 2.85 -9.09; Rh 2.69 5.68 8.21; Rh 4.03 5.27 -7.95; Rh -1.34 0.41 -10.27; Rh 1.35 0.41 -10.27; Rh 0.00 0.82 10.51; Rh -2.69 0.82 10.50; Rh 2.69 0.82 10.50; Rh 0.00 -4.04 -10.27; Rh -4.03 0.41 -10.27; Rh 4.03 0.41 -10.27; Rh -1.34 -3.64 10.50; Rh 1.34 -3.64 10.50; Rh -2.69 -5.67 9.36; Rh -2.69 -4.04 -10.27; Rh -1.34 -2.03 -11.33; Rh 0.00 2.43 -11.33; Rh 1.35 -2.03 -11.33; Rh -4.03 -6.07 -9.09; Rh 2.69 4.87 -10.27; Rh 0.00 -1.61 11.65; Rh -4.03 -3.64 10.50; Rh -2.68 2.43 -11.33; Rh 2.69 2.43 -11.33; Rh -2.69 -1.61 11.65; Rh 2.69 -1.61 11.65; Rh -1.34 2.85 11.65; Rh 1.35 2.85 11.65; Rh -4.03 -2.03 -11.33; Rh 4.03 -2.03 -11.33; Rh 4.03 5.27 10.50; Rh 0.00 0.00 -12.60; Rh 4.03 2.85 11.65; Rh -2.68 0.00 -12.60; Rh 2.69 0.00 -12.60; Rh -1.34 0.41 12.83; Rh 1.34 0.41 12.83; Rh -1.34 -4.45 -12.60; Rh 1.35 4.46 -12.60; Rh 0.00 -4.04 12.83; Rh -4.03 0.41 12.83; Rh 4.03 0.41 12.83; Rh -2.69 -4.05 12.83; Rh -4.03 -6.06 11.65; Rh -4.03 -4.45 -12.60; Rh 4.03 4.46 -12.60; Rh 2.69 4.87 12.83; Rh -1.34 -2.03 -13.86; Rh 0.00 2.43 -13.86; Rh 1.35 -2.03 -13.86; Rh -2.68 2.43 -13.86; Rh 2.69 2.43 -13.86; Rh -4.03 -2.03 -13.86; Rh 4.03 -2.03 -13.86"}, "run_times": ["relaxations with the learned potential PET-MAD, which propose the guest's sites, 3 runs (108 to 168 atoms): 131 to 281 s each on 16 vCPUs (AMD EPYC).", "r²SCAN relaxation, 3 runs (108 to 109 atoms): 153 to 916 s each on 8 vCPUs (AMD EPYC).", "r²SCAN single point, with a search for lower electronic states, in the DFT code, 8 runs (108 to 168 atoms): 36 to 291 s each on one H200.", "r²SCAN single point, with a search for lower electronic states, in the DFT code (108 atoms): 611 s on 16 vCPUs (AMD EPYC).", "PBEsol stresses of the perfect crystal, for its lattice, in the DFT code (1 atoms): 6 s on 16 vCPUs (AMD EPYC).", "PBEsol single point, with a search for lower electronic states, in the DFT code, 5 runs (108 to 168 atoms): 27 to 45 s each on one H200.", "PBEsol single point, with a search for lower electronic states, in the DFT code (108 atoms): 264 s on 8 vCPUs (AMD EPYC).", "RPBE stresses of the perfect crystal, for its lattice, in the DFT code (1 atoms): 5 s on 16 vCPUs (AMD EPYC).", "RPBE single point, with a search for lower electronic states, in the DFT code, 5 runs (108 to 168 atoms): 28 to 58 s each on one H200.", "RPBE single point, with a search for lower electronic states, in the DFT code (108 atoms): 424 s on 8 vCPUs (AMD EPYC).", "r²SCAN relaxation (168 atoms): 286 s on 16 vCPUs (AMD EPYC).", "r²SCAN relaxation, 7 runs (168 to 169 atoms): 11 to 39 s each on one H200.", "r²SCAN single point, with a search for lower electronic states, in the DFT code, in which at least one calculation stopped for want of memory (168 atoms): 2,080 s on 16 vCPUs (AMD EPYC).", "r²SCAN single point, with a search for lower electronic states, in the DFT code (168 atoms): 75 s on one H100.", "r²SCAN relaxation, 4 runs (168 atoms): 25 to 42 s each on one H100."]}